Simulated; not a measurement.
{"property": "nucleation of a metal on a surface: a small cluster", "metal": "Ni", "atoms": 2, "substrate": "monolayer 1T-SnS₂", "series": ["Ni clusters on monolayer 1T-SnS₂, by the number of atoms", "Clusters of 2 atoms on monolayer 1T-SnS₂, by the metal", "Clusters of 2 Ni atoms, by the substrate"], "slab": "It's one free-standing layer. Its cell has 48 atoms.", "method": "Plane-wave PAW DFT, with a dipole correction, a 2×2 k-mesh and 0.03 eV of Gaussian smearing, from which the energies are extrapolated to none. r²SCAN+rVV10 (cutoff 510 eV) chose the structures. PBEsol (420 eV) and rev-vdW-DF2 (420 eV) relaxed those again wherever they give a value, with no wider search. Each of these has its own lattice constant. HSE06+D3(BJ) (420 eV) gives single points on r²SCAN+rVV10's structures. In the DFT code each final energy had a search for lower electronic states with collinear spins, which doesn't try every magnetic order. There is no spin–orbit, zero-point or thermal term, and no vibrations were calculated. The free atom is in each method's lowest state, which needn't be the real atom's.", "search": "The learned potentials PET-MAD-S v1.6.0 and PET-OMat-S v1.0.0 (with D3) and a third one relaxed 430 random, grown and altered starts, and any that split or came within 4.3 Å of its periodic image was dropped. r²SCAN+rVV10 at 450 eV on a 1×1 k-mesh shifted off Γ began to relax 8 of their low structures, and went on with 2, of which 1 had the full settings. A potential also chose some of the relaxations' steps, but every structure here ends on DFT's own forces (at most 0.06 eV/Å, or 0.08 in the other relaxed methods).", "definitions": "On the learned potentials most of this metal's clusters break bonds of this surface, so flat and heaped ones aren't compared. The energies are of the lowest structure that was met by relaxing clusters onto the surface, and include any reaction, so the binding against free atoms is only a lower bound. A positive binding is a gain.", "known_errors": "This method missed our own marks against measurements. In r²SCAN+rVV10, dimers' binding on metals had a median error of 47% (0.09 eV; always guessing the measured median gives 34%), too strong in 6 of 14, with the right sign in 10 of 11 changes over 0.1 eV. Lone atoms' binding, nearly all on metals, had a median error of 26% (0.53 eV; always guessing the measured median gives 15%), too strong in 21 of 26, with the right sign in 48 of 62 changes over 0.1 eV. Whether the flat cluster of six is the lower gave the observed wetting in 50 of 59 pairs, and wrongly said 'wets' in 9 and 'does not wet' in 0, while guessing that metals alone are wetted gets 50. No nitride, silica or passivated face was among these. A search of twice the effort from another seed, on 5 random pairs of this sort, ended over 0.1 eV lower for 3 of 10 structures and as much higher for 1 (by at most 0.6 eV, or 4% of that one's binding against free atoms).", "doubts": ["Some of these results are doubtful; see the notes after them."], "energies_eV": {"binding per atom, against lone adatoms": {"r²SCAN+rVV10": -0.18, "PBEsol": -0.14, "rev-vdW-DF2": -0.19, "HSE06+D3(BJ)": -0.19}, "energy per atom over the bulk metal": {"r²SCAN+rVV10": 0.66, "PBEsol": 0.36, "rev-vdW-DF2": 0.41}, "binding per atom, against free atoms": {"r²SCAN+rVV10": 4.19, "PBEsol": 5.1, "rev-vdW-DF2": 4.46, "HSE06+D3(BJ)": 3.21}}, "agreement_on_the_sign": {"binding per atom, against lone adatoms": "all 4 methods agree"}, "structures_in_r²SCAN+rVV10": {"surface_cell_ang": [[14.62, 0.0], [7.31, 12.66]], "lowest": {"shape": "a line", "raised_atoms": 0, "distances_between_neighbours_ang": [2.46], "each_atom's_nearest_in_the_slab_ang": ["S 2.30, S 2.36, S 2.36, Sn 2.37, Sn 2.41, S 2.47", "S 2.11, S 2.18, S 2.19, Sn 2.41"], "heights_over_the_clean_slab's_highest_atom_but_H_ang": [-1.02, -0.06], "largest_move_of_a_slab_atom_but_H_ang": 1.01, "bader_charge_e": 0.49, "atoms'_Hirshfeld_moments_muB": [0.0, 0.0], "moment_of_the_cell_muB": 0.0, "highest_filled_and_lowest_empty_level_on_the_mesh_from_the_vacuum_eV": [-5.7, -5.1], "binding_within_the_cluster_lifted_off_and_frozen_eV": 1.77, "binding_of_that_frozen_cluster_to_the_slab_eV": 6.6, "distance_to_its_periodic_image_ang": 12.7, "atoms_from_its_middle_ang": ["Ni 0.97 -0.60 -0.48", "Ni -0.97 0.60 0.48"], "nearest_slab_atoms_ang": ["S -2.79 1.65 0.53", "S 0.95 1.62 0.62", "S -0.88 -1.58 0.60", "S 2.74 -1.54 0.65", "S 0.96 -0.51 -2.84", "Sn 0.90 -2.87 -1.16", "Sn 2.95 0.68 -0.96", "Sn -0.97 0.59 -1.93"]}}, "states_in_HSE06+D3(BJ)": {"lowest": {"moment_of_the_cell_muB": 0.0, "highest_filled_and_lowest_empty_level_on_the_mesh_from_the_vacuum_eV": [-6.04, -4.88]}, "clean slab": {"band_edges_from_the_vacuum_on_a_3x3_mesh_through_Gamma_eV": [-7.41, -4.94]}}, "lone_adatom": {"binding_against_the_free_atom_eV": {"r²SCAN+rVV10": 4.37, "PBEsol": 5.24, "rev-vdW-DF2": 4.65, "HSE06+D3(BJ)": 3.4}, "in_r²SCAN+rVV10": {"each_atom's_nearest_in_the_slab_ang": ["S 2.15, S 2.15, S 2.15, Sn 2.36"], "heights_over_the_clean_slab's_highest_atom_but_H_ang": [0.03], "largest_move_of_a_slab_atom_but_H_ang": 0.86, "bader_charge_e": 0.32, "atoms'_Hirshfeld_moments_muB": [0.0], "moment_of_the_cell_muB": 0.0, "highest_filled_and_lowest_empty_level_on_the_mesh_from_the_vacuum_eV": [-6.01, -5.17]}}, "free_atom's_unpaired_electrons": {"r²SCAN+rVV10": 2.0, "PBEsol": 2.0, "rev-vdW-DF2": 2.0, "HSE06+D3(BJ)": 2.0}, "bulk_metal_cohesive_energy_eV": {"r²SCAN+rVV10": 4.85, "PBEsol": 5.46, "rev-vdW-DF2": 4.88}, "clean_slab_in_r²SCAN+rVV10": {"band_edges_from_the_vacuum_on_a_3x3_mesh_through_Gamma_eV": [-7.12, -5.16]}, "notes_on_the_results": {"doubts": ["An atom of the lowest cluster lies 1.0 Å below the slab's highest atom but H, and so in the surface or a hollow of it.", "On the learned potentials, bonds of the slab parted under 91% of the clusters of four that were let down on it. Such structures are many, so a lower one may well have been missed, for the lone adatom too.", "The program questioned the state or energy of the free atom in rev-vdW-DF2 (unfinished_search)."]}, "run_times": ["relaxations with a learned potential, and not DFT, 3 runs (49 to 50 atoms): 6 to 15 s each on one shared H100.", "search for a cluster's structures on the learned potential PET-MAD-S v1.6.0, 2 runs (49 to 50 atoms): 134 to 395 s each on 8 vCPUs (AMD EPYC, Intel Xeon).", "search for a cluster's structures on the learned potential PET-OMat-S v1.0.0, 2 runs (49 to 50 atoms): 111 to 387 s each on 8 vCPUs (AMD EPYC).", "r²SCAN+rVV10 points of a first look at a cluster, in the DFT code, 11 runs (49 to 50 atoms): 80 to 506 s each on 8 vCPUs (AMD EPYC, AMD EPYC 9755, Intel Xeon).", "r²SCAN+rVV10 points of a first look at a cluster (first steps chosen on PET-MAD-S v1.6.0, corrected to them), in the DFT code, 2 runs (49 to 50 atoms): 241 to 295 s each on 8 vCPUs (AMD EPYC 9755, Intel Xeon).", "r²SCAN+rVV10 points of a first look at a cluster (first steps chosen on PET-OMat-S v1.0.0, corrected to them), in the DFT code, 2 runs (49 to 50 atoms): 129 to 414 s each on 8 vCPUs (AMD EPYC 9755).", "r²SCAN+rVV10 points that relax a cluster, in the DFT code, 2 runs (50 atoms): 50 to 110 s each on 8 vCPUs (AMD EPYC, AMD EPYC 9755).", "r²SCAN+rVV10 points that relax a cluster, with the search for lower states, in the DFT code (50 atoms): 523 s on 16 vCPUs (Intel Xeon).", "PBEsol points that relax a cluster, with the search for lower states, in the DFT code (50 atoms): 242 s on 16 vCPUs (Intel Xeon).", "rev-vdW-DF2 points that relax a cluster, with the search for lower states, in the DFT code (50 atoms): 152 s on 16 vCPUs (Intel Xeon).", "HSE06+D3(BJ) single point of a cluster on its slab, with the search for lower states, in the DFT code (50 atoms): 105 s on one H100.", "r²SCAN+rVV10 single points of a cluster lifted off its slab, with the search for lower states, in the DFT code (2 atoms): 193 s on 8 vCPUs (AMD EPYC 9755).", "r²SCAN+rVV10 scan of a sheet's lattice constant in the DFT code (3 atoms): 14 s on 8 vCPUs (AMD EPYC).", "r²SCAN+rVV10 relaxation of a clean slab (48 atoms): 75 s on 16 vCPUs (AMD EPYC).", "test of whether clusters break a slab's bonds, on the learned potential PET-MAD-S v1.6.0 (52 atoms): 83 s on 4 vCPUs (Intel Xeon).", "test of whether clusters break a slab's bonds, on the learned potential PET-OMat-S v1.0.0 (52 atoms): 74 s on 4 vCPUs (Intel Xeon).", "drawing of a cluster's random starts, 5 runs (49 to 51 atoms): 3 to 5 s each on 4 vCPUs (AMD EPYC, Intel Xeon).", "r²SCAN+rVV10 points that relax a cluster (first steps chosen on PET-MAD-S v1.6.0, corrected to them), in the DFT code (49 atoms): 54 s on 8 vCPUs (AMD EPYC 9755).", "r²SCAN+rVV10 points that relax a cluster, with the search for lower states (first steps chosen on PET-MAD-S v1.6.0, corrected to them), in the DFT code (49 atoms): 277 s on 16 vCPUs (AMD EPYC).", "PBEsol scan of a sheet's lattice constant in the DFT code (3 atoms): 15 s on 8 vCPUs (AMD EPYC).", "PBEsol relaxation of a clean slab, 2 runs (48 atoms): 13 to 287 s each on 16 vCPUs (AMD EPYC, Intel Xeon).", "PBEsol points that relax a cluster, with the search for lower states (first steps chosen on PET-MAD-S v1.6.0, corrected to them), in the DFT code (49 atoms): 120 s on 16 vCPUs (Intel Xeon 6975P-C).", "rev-vdW-DF2 scan of a sheet's lattice constant in the DFT code (3 atoms): 21 s on 8 vCPUs (AMD EPYC).", "rev-vdW-DF2 relaxation of a clean slab, 2 runs (48 atoms): 18 to 114 s each on 16 vCPUs (AMD EPYC, Intel Xeon 6975P-C).", "rev-vdW-DF2 points that relax a cluster, with the search for lower states (first steps chosen on PET-MAD-S v1.6.0, corrected to them), in the DFT code (49 atoms): 109 s on 16 vCPUs (AMD EPYC).", "HSE06+D3(BJ) single point of a cluster on its slab, with the search for lower states, in the DFT code (49 atoms): 1,411 s on 32 vCPUs (AMD EPYC 9755).", "r²SCAN+rVV10 single point of a clean slab, with the search for lower states, in the DFT code (48 atoms): 148 s on 16 vCPUs (Intel Xeon 6975P-C).", "r²SCAN+rVV10 states of a free atom in the DFT code (1 atoms): 150 s on 8 vCPUs (AMD EPYC).", "r²SCAN+rVV10 relaxation of a bulk metal in the DFT code (1 atoms): 9 s on 8 vCPUs (AMD EPYC).", "r²SCAN+rVV10 single point of a clean slab, for its band edges, in the DFT code (48 atoms): 9 s on one H200.", "PBEsol single point of a clean slab, with the search for lower states, in the DFT code (48 atoms): 36 s on 16 vCPUs (AMD EPYC).", "PBEsol states of a free atom in the DFT code (1 atoms): 58 s on 8 vCPUs (AMD EPYC).", "PBEsol relaxation of a bulk metal in the DFT code (1 atoms): 9 s on 8 vCPUs (AMD EPYC).", "rev-vdW-DF2 single point of a clean slab, with the search for lower states, in the DFT code (48 atoms): 49 s on 16 vCPUs (AMD EPYC).", "rev-vdW-DF2 states of a free atom in the DFT code (1 atoms): 288 s on 8 vCPUs (AMD EPYC).", "rev-vdW-DF2 relaxation of a bulk metal in the DFT code (1 atoms): 9 s on 8 vCPUs (AMD EPYC).", "HSE06+D3(BJ) single point of a clean slab, with the search for lower states, in the DFT code (48 atoms): 22 s on one H200.", "HSE06+D3(BJ) states of a free atom in the DFT code (1 atoms): 130 s on 8 vCPUs (AMD EPYC).", "HSE06+D3(BJ) single point of a clean slab, for its band edges, in the DFT code (48 atoms): 7 s on one H200."]}